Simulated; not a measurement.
{"material": "Pm-3m HfRu(110) on Im-3 IrSb₃(110)", "family": "metals on semiconductors and insulators", "design": {"substrate": "IrSb3", "film": "HfRu", "fit": 1}, "method": "One abrupt interface between two stoichiometric slabs in vacuum, at 0 K, with the film strained to the substrate. Indices are on the axes of each space group's standard setting. Each crystal was relaxed beforehand in r²SCAN+rVV10 in VASP. The learned potential PET-MAD ranked its faces and endings, and with D3 chose the arrangement, and but for magnetic metals and some other magnets set the film's thinning and inner displacements and each slab's far face, which DFT holds as they are. r²SCAN+rVV10 in our DFT code (PAW, 480 eV, dipole correction) relaxed up to 6 Å on each side of the interface, and the same atoms of each slab alone, for up to three pairs of endings. The values are those of the pair with the highest work of separation less the cost of its two cuts, which is the potential's less what the bare slabs gain in DFT. A further search with PET-MAD and D3 then tried IrSb₃(110) with further neutral cuts. Its best pair of endings was relaxed in the same way, with its next if that was within 0.5 J/m², unless the potential put them over 1.5 J/m² behind the first search's best. They're ranked against single points of the first search's leading pair on that build, whose relaxed bare film they use where they share it. In that ranking the cuts' costs are from the bare slabs' DFT energies. Any lead of under 0.4 J/m² then counts as a tie, as does one against a further pair that rests on the cost of a slab whose two faces are unlike. Band edges are those of the unstrained bulk crystals in HSE06, plus any spin–orbit shift, lined up by the atoms' potentials in each slab's middle, and followed to the interface along any field there. The spin–orbit shifts of IrSb₃ are from r²SCAN in VASP.", "check_against_measurements": {"summary": "The barriers were compared with published measurements on 249 pairs, whatever face was measured and with a pair's two barriers related by its measured gap, and were 0.45 eV off for electrons and 0.53 for holes (root mean square), with the largest misses on wide gaps. Their differences between two substrates under one metal beat predicting none, though for electrons only narrowly without the gaps of over 5 eV, but those between two metals on one substrate didn't: they were 0.44 eV off against 0.38, though 70% of those measured at 0.2 eV or more had the right sign. The works were compared with those of 62 pairs, mostly from liquid drops on ceramics or glass and then raised by 28% (the median by which the solid metals' calculated surface energies exceed their liquids' measured surface tensions), and were 0.76 J/m² too high on average, most of all on nitrides, SiC and diamond, and their differences were worse than predicting none (1.04 against 0.54 J/m²). The dipole is unchecked. Where two metals' barriers were calculated to differ by 0.65 eV or more, the measured difference was typically a third of that, so a ranking of metals is the calculation's, and may not hold in real contacts. The 25 electron barriers that were calculated at 0.6 eV or less, with 1.5 eV or more for holes, were 0.5 eV too low on average. About a fifth of the library was added after this comparison: most of its magnets, ordered alloys and semimetals, every crystal of over 24 atoms, and those with Pr, Nd or a noble gas. Eleven electron barriers with those metals, seven of them Cr's, were then 0.77 eV off, or 0.43 without Cr on BN, which was 2.2 eV too low. Three more were stopped unfinished.", "properties": {"electron barrier": {"bar": "missed, with an error in a change of substrate of 0.63 eV, against a bar of 0.40 and 1.31 for predicting no change", "least_change_taken_as_resolved": "0.65 eV"}, "hole barrier": {"bar": "missed, with an error in a change of substrate of 0.80 eV, against a bar of 0.40 and 1.71 for predicting no change", "least_change_taken_as_resolved": "0.8 eV"}}, "failed": {"a barrier's change between two metals on one substrate": "an error of 0.44 eV, against a bar of 0.40 and 0.38 for predicting no change", "work of separation": "an error in a change of 1.04 J/m², against a bar of 0.45 and 0.54 for predicting no change"}}, "known_limit": "Against measurements of liquid metals on crystals with a gap, this method's works of separation did worse than predicting no change. They are those of ideal, clean faces, and can be many times the measured ones, above all on diamond, SiC and nitrides.", "warnings": ["Nothing tests how far the two crystals would react in time, or whether this interface could be grown. Other faces, endings or oxygen contents can give very different values."], "caution": "Some of these results are doubtful; see the notes after them.", "substrate": {"formula": "IrSb3", "space_group": "Im-3", "lattice_lengths_A": [9.291, 9.291, 9.291], "face": "(110)", "cells_in_the_ending": 1, "outer_planes_before_relaxing": "Sb₂, Ir₂Sb₂ at 1.1 Å, Sb₂ at 2.1 Å", "on_the_relaxed_bare_face": "each element's outermost atom lies at a depth of 0.0 Å for Sb and 1.2 Å for Ir", "hse06_gap_eV": 0.7, "r2scan_rvv10_gap_without_spin_orbit_coupling_eV": 0.43, "spin_orbit_coupling_included": true, "bare_ionisation_energy_eV": 4.74, "bare_electron_affinity_eV": 4.04}, "film": {"formula": "HfRu", "space_group": "Pm-3m", "lattice_lengths_A": [3.219, 3.219, 3.219], "face": "(110)", "cells_in_the_ending": 1, "outer_planes_before_relaxing": "HfRu, HfRu at 2.3 Å", "on_the_relaxed_bare_face": "each element's outermost atom lies at a depth of 0.0 Å for Hf and 0.2 Å for Ru", "note": "The lattice lengths are the unstrained crystal's, and the bare levels the strained film's.", "bare_work_function_eV": 4.4}, "fit": "4 cells of HfRu(110) on 1 of IrSb₃(110), with [1-1-2] along [1-1-1], in 61.0 Å² and 112 atoms; the film is strained by +2.0% and +2.0% in the plane and −1.5% along its normal", "values": {"electron_barrier_eV": 0.31, "hole_barrier_eV": 0.39, "work_of_separation_J_per_m2": 2.83, "shortest_distance_across_A": 2.71, "interface_dipole_eV": 0.06}, "standard_errors": {"work_of_separation_J_per_m2": 0.16, "electron_barrier_eV": 0.21, "hole_barrier_eV": 0.21, "interface_dipole_eV": 0.1, "shortest_distance_across_A": 0.08}, "definitions": {"electron_barrier_eV": "The substrate's conduction edge less the Fermi level.", "hole_barrier_eV": "The Fermi level less the substrate's valence edge.", "work_of_separation_J_per_m2": "The energy to part the interface into two relaxed slabs, with the film still strained.", "shortest_distance_across_A": "The shortest distance between an atom of the substrate and one of the film.", "interface_dipole_eV": "How far joining raises the film's levels against the substrate's, from where a common vacuum level puts them.", "standard_errors": "Rough allowances for tied endings, a field in a slab, charge in r²SCAN's bands or a semimetal's gap on the k-mesh. They aren't statistical, and leave out the method's own error."}, "search": ["the learned potential PET-MAD, with D3's dispersion, relaxed 32 placings in its first search and 32 more in its further one, and has a work of separation of 3.12 J/m² for the reported placing", "IrSb₃ ends, before relaxing and in one cell of its face, in Sb₂, Ir₂Sb₂ at 1.1 Å, Sb₂ at 2.1 Å", "HfRu ends, before relaxing and in one cell of its face, in HfRu, HfRu at 2.3 Å"], "other_endings": ["in the same DFT with IrSb₃ ending in Sb₃, Ir₂ at 1.2 Å, Sb₃ at 2.3 Å, which ranks 0.31 J/m² behind: electron barrier 0.31 eV, hole barrier 0.38 eV, dipole +0.14 eV and work of separation 2.52 J/m², with a bare ionisation energy of 4.65 eV for IrSb₃ and Ru–Sb nearest across (its joined cell's furthest atom, of Sb, moved 1.59 Å; less sure, for a field in a slab and a rearranged joined cell)", "in the same functional, on the earlier build, with IrSb₃ ending in Ir, Sb₃ at 1.1 Å, Sb₂ at 2.2 Å (the cut goes through a plane of Ir₂, and leaves it partly filled, with Ir), which ranks 0.35 J/m² behind: electron barrier 0.72 eV, hole barrier −0.03 eV, dipole −0.12 eV and work of separation 2.64 J/m², with a bare ionisation energy of 4.50 eV for IrSb₃ and Hf–Ir nearest across (its joined cell's furthest atom, of Sb, moved 2.23 Å; less sure, for charge in r²SCAN's own bands, a negative barrier, a rearranged joined cell and a rearranged bare slab)"], "bonding": "shortest distance across 2.71 Å (Ru–Sb, the film's atom first); contacts within 1.17 times their covalent radii and 0.7 Å of both atoms' shortest: Ru–Sb 9.8 per nm² at 2.71–2.92 Å, Hf–Ir 6.6 per nm² at 2.78–2.87 Å, Hf–Sb 13.1 per nm² at 2.79–3.24 Å, Ru–Ir 6.6 per nm² at 3.26–3.35 Å", "structure": {"cell_A": [[8.046, 0.0, 0.0], [-2.682, 7.586, 0.0], [0.0, 0.0, 51.2]], "symbols": "Sb Sb Sb Ir Ir Sb Sb Sb Sb Sb Sb Ir Ir Sb Sb Sb Sb Sb Sb Ir Ir Sb Sb Sb Sb Sb Sb Ir Ir Sb Sb Sb Sb Sb Sb Ir Ir Sb Sb Sb Sb Sb Sb Ir Ir Sb Sb Sb Sb Sb Sb Ir Ir Sb Sb Sb Sb Sb Sb Ir Ir Sb Sb Sb Hf Ru Hf Ru Hf Ru Hf Ru Hf Ru Hf Ru Hf Ru Hf Ru Hf Ru Hf Ru Hf Ru Hf Ru Hf Ru Hf Ru Hf Ru Hf Ru Hf Ru Hf Ru Hf Ru Hf Ru Hf Ru Hf Ru Hf Ru Hf Ru", "substrate_atoms": 64, "positions_from_the_learned_potential_A": [[5.39, 1.87, 6.75], [2.66, 5.6, 6.6], [0.96, 3.2, 6.6], [4.14, 0.02, 7.86], [6.72, 3.67, 7.85], [2.58, 2.03, 8.68], [4.31, 4.47, 8.68], [0.02, 5.67, 8.86], [5.41, 0.12, 10.03], [7.05, 2.45, 10.03], [-1.64, 6.85, 10.94], [4.04, 5.68, 11.02], [1.35, 1.88, 11.03], [1.68, 4.5, 11.06], [5.33, 3.67, 12.08], [3.68, 1.34, 12.08], [0.04, 5.66, 13.08], [0.04, 1.8, 13.3], [3.68, 6.95, 13.3], [6.7, 3.79, 14.31], [4.02, -0.0, 14.31], [5.33, 5.79, 15.31], [1.68, 0.64, 15.31], [5.33, 1.92, 15.53], [0.04, 3.92, 16.54], [1.68, 6.24, 16.54], [3.68, 3.09, 17.54], [1.34, 1.9, 17.59], [4.02, 5.69, 17.59], [7.05, 0.71, 17.64], [-0.04, 7.46, 18.64], [-1.68, 5.14, 18.64], [5.4, 1.87, 19.65], [2.72, 5.59, 19.87], [1.0, 3.16, 19.87], [4.02, -0.0, 20.88], [6.7, 3.79, 20.88], [2.64, 2.0, 21.88], [4.36, 4.43, 21.88], [-0.04, 5.72, 22.1], [5.4, 0.13, 23.11], [7.05, 2.45, 23.11], [-1.68, 6.88, 24.11], [4.02, 5.69, 24.16], [1.34, 1.9, 24.16], [1.68, 4.5, 24.21], [5.33, 3.67, 25.21], [3.68, 1.34, 25.21], [0.04, 5.66, 26.22], [0.04, 1.8, 26.44], [3.68, 6.95, 26.44], [6.71, 3.76, 27.46], [4.05, 0.0, 27.46], [5.33, 5.8, 28.49], [1.67, 0.63, 28.49], [5.22, 2.0, 28.72], [0.39, 3.67, 29.43], [2.03, 6.0, 29.43], [3.77, 3.02, 31.08], [1.32, 1.82, 31.0], [4.09, 5.74, 31.0], [6.79, 0.89, 31.03], [0.2, 7.23, 31.19], [-1.38, 4.99, 31.19], [3.84, 2.98, 44.6], [1.16, 2.03, 44.41], [2.5, 1.08, 42.37], [2.5, 3.93, 42.33], [3.84, 2.98, 40.07], [1.16, 2.03, 40.07], [2.5, 1.08, 37.85], [2.5, 3.93, 37.83], [3.85, 2.97, 35.63], [1.14, 2.05, 35.55], [2.52, 1.18, 33.47], [2.48, 3.94, 33.32], [6.53, 1.08, 44.6], [3.84, 0.13, 44.41], [2.5, 6.77, 42.37], [5.18, 2.03, 42.33], [6.52, 1.08, 40.07], [3.84, 0.14, 40.07], [2.5, 6.78, 37.84], [5.19, 2.03, 37.83], [6.54, 1.07, 35.53], [3.87, 0.14, 35.58], [2.48, 6.77, 33.19], [5.21, 2.01, 33.29], [1.16, 4.88, 44.6], [6.52, 3.92, 44.41], [-0.18, 2.98, 42.37], [-0.18, 5.83, 42.33], [1.16, 4.88, 40.07], [6.52, 3.93, 40.07], [-0.19, 2.98, 37.84], [-0.18, 5.82, 37.83], [1.16, 4.88, 35.55], [6.53, 3.9, 35.58], [-0.19, 3.0, 33.19], [-0.2, 5.83, 33.48], [-1.52, 6.77, 44.6], [3.84, 5.82, 44.41], [5.18, 4.88, 42.37], [7.86, 0.14, 42.33], [-1.52, 6.77, 40.07], [3.84, 5.82, 40.07], [5.19, 4.88, 37.85], [7.85, 0.14, 37.82], [-1.52, 6.77, 35.6], [3.81, 5.84, 35.55], [5.1, 4.82, 33.47], [7.92, 0.1, 33.34]], "relaxed_positions_A": [[5.39, 1.87, 6.75], [2.66, 5.6, 6.6], [0.96, 3.2, 6.6], [4.14, 0.02, 7.86], [6.72, 3.67, 7.85], [2.58, 2.03, 8.68], [4.31, 4.47, 8.68], [0.02, 5.67, 8.86], [5.41, 0.12, 10.03], [7.05, 2.45, 10.03], [-1.64, 6.85, 10.94], [4.04, 5.68, 11.02], [1.35, 1.88, 11.03], [1.68, 4.5, 11.06], [5.33, 3.67, 12.08], [3.68, 1.34, 12.08], [0.04, 5.66, 13.08], [0.04, 1.8, 13.3], [3.68, 6.95, 13.3], [6.7, 3.79, 14.31], [4.02, 0.0, 14.31], [5.33, 5.79, 15.31], [1.68, 0.64, 15.31], [5.33, 1.92, 15.53], [0.04, 3.92, 16.54], [1.68, 6.24, 16.54], [3.68, 3.09, 17.54], [1.34, 1.9, 17.59], [4.02, 5.69, 17.59], [7.05, 0.71, 17.64], [-0.04, 7.46, 18.64], [-1.68, 5.14, 18.64], [5.4, 1.87, 19.65], [2.72, 5.59, 19.87], [1.0, 3.16, 19.87], [4.02, 0.0, 20.88], [6.7, 3.79, 20.88], [2.64, 2.0, 21.88], [4.36, 4.43, 21.88], [-0.04, 5.72, 22.1], [5.4, 0.13, 23.11], [7.05, 2.45, 23.11], [-1.68, 6.88, 24.11], [4.02, 5.69, 24.16], [1.34, 1.9, 24.16], [1.68, 4.5, 24.21], [5.33, 3.67, 25.21], [3.68, 1.34, 25.21], [0.04, 5.66, 26.22], [0.04, 1.8, 26.44], [3.68, 6.95, 26.44], [6.71, 3.77, 27.46], [4.04, 0.0, 27.46], [5.31, 5.8, 28.5], [1.67, 0.64, 28.5], [5.22, 2.0, 28.73], [0.45, 3.64, 29.41], [2.08, 5.95, 29.41], [3.75, 3.04, 31.14], [1.32, 1.81, 31.07], [4.09, 5.74, 31.07], [6.79, 0.89, 31.09], [0.21, 7.21, 31.18], [-1.36, 4.99, 31.18], [3.85, 2.98, 44.62], [1.16, 2.02, 44.43], [2.5, 1.08, 42.39], [2.5, 3.92, 42.35], [3.84, 2.98, 40.1], [1.16, 2.03, 40.1], [2.5, 1.07, 37.88], [2.5, 3.92, 37.85], [3.85, 2.97, 35.66], [1.15, 2.05, 35.59], [2.53, 1.16, 33.48], [2.48, 3.93, 33.39], [6.53, 1.08, 44.62], [3.84, 0.13, 44.43], [2.5, 6.77, 42.39], [5.18, 2.03, 42.35], [6.52, 1.08, 40.1], [3.84, 0.13, 40.1], [2.5, 6.77, 37.86], [5.19, 2.02, 37.85], [6.54, 1.07, 35.55], [3.86, 0.13, 35.62], [2.49, 6.75, 33.22], [5.23, 1.99, 33.3], [1.17, 4.87, 44.62], [6.53, 3.92, 44.43], [-0.18, 2.97, 42.39], [-0.18, 5.82, 42.35], [1.16, 4.87, 40.1], [6.52, 3.92, 40.1], [-0.19, 2.97, 37.86], [-0.18, 5.82, 37.86], [1.15, 4.88, 35.59], [6.54, 3.9, 35.62], [-0.17, 3.0, 33.22], [-0.21, 5.84, 33.5], [-1.52, 6.77, 44.62], [3.84, 5.82, 44.43], [5.19, 4.87, 42.39], [7.87, 0.13, 42.35], [-1.52, 6.77, 40.1], [3.84, 5.82, 40.1], [5.19, 4.87, 37.88], [7.86, 0.14, 37.85], [-1.52, 6.77, 35.64], [3.82, 5.82, 35.59], [5.12, 4.82, 33.48], [7.91, 0.1, 33.42]], "largest_force_eV_per_A": 0.056}, "notes_on_the_results": {"warnings": ["The slab of IrSb₃ carries a field, by which its levels are put 0.34 eV lower at the interface than in its middle. The values are less sure for that.", "Another arrangement ties with the reported one, so its values could have come first.", "The comparison with measurements was made on an earlier build than this pair's runs, and wasn't repeated on theirs."]}, "run_times": ["structure search with the learned potential PET-MAD and D3 (112 atoms): 208 s on 16 vCPUs (AMD EPYC).", "r²SCAN+rVV10 potentials and edges of a bulk crystal in our DFT code (16 atoms): 8 s on 16 vCPUs (AMD EPYC).", "HSE06 band edges of a bulk crystal in our DFT code (16 atoms): 13 s on 16 vCPUs (AMD EPYC).", "r²SCAN+rVV10 relaxation of a slab in our DFT code, 3 runs (48 to 112 atoms): 22 to 323 s each on 16 vCPUs (AMD EPYC).", "r²SCAN+rVV10 single point of a slab in our DFT code, 3 runs (48 to 112 atoms): 99 to 354 s each on 16 vCPUs (Intel Xeon).", "structure search with the learned potential PET-MAD and D3 (112 atoms): 189 s on 16 vCPUs (AMD EPYC).", "r²SCAN+rVV10 single point of a slab in our DFT code, 6 runs (64 to 112 atoms): 71 to 870 s each on 16 vCPUs (AMD EPYC, Intel Xeon).", "r²SCAN+rVV10 single point of a slab in our DFT code (48 atoms): 53 s on 8 vCPUs (AMD EPYC).", "potentials and band edges of a bulk crystal in our DFT code, in r²SCAN+rVV10 (16 atoms): 7 s on 16 vCPUs (Intel Xeon).", "r²SCAN+rVV10 relaxation of a slab in our DFT code, 2 runs (112 atoms): 496 to 878 s each on 16 vCPUs (Intel Xeon).", "r²SCAN+rVV10 relaxation of a slab in our DFT code, 2 runs (64 atoms): 127 to 131 s each on 8 vCPUs (AMD EPYC).", "energies of bare slabs, with their faces cut and relaxed, in the learned potential PET-MAD with D3, 2 runs (64 atoms): 22 to 25 s each on 4 vCPUs (AMD EPYC, Intel Xeon).", "HSE06 band edges of IrSb₃, at listed points and over the zone, in our DFT code (16 atoms): 13 s on 16 vCPUs (AMD EPYC)."]}